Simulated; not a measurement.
{"material": "Pmn2₁ Cu₃PSe₄(010) on Pnma SnS(100)", "family": "junctions of semiconductors and insulators", "design": {"substrate": "SnS", "film": "Cu3PSe4", "fit": 1}, "method": "One abrupt interface between two stoichiometric slabs in vacuum, at 0 K, with the film strained to the substrate. Indices are on the axes of each space group's standard setting. Each crystal was relaxed beforehand in r²SCAN+rVV10 in VASP. The learned potential PET-MAD ranked its faces and endings, and with D3 chose the arrangement, and but for magnetic metals and some other magnets set the film's thinning and inner displacements and each slab's far face, which DFT holds as they are. r²SCAN+rVV10 in our DFT code (PAW, 480 eV, dipole correction) relaxed up to 6 Å on each side of the interface, and the same atoms of each slab alone, for up to three pairs of endings. The values are those of the pair with the highest work of separation less the cost of its two cuts, which is the potential's less what the bare slabs gain in DFT. Band edges are those of the unstrained bulk crystals in HSE06, plus any spin–orbit shift, lined up by the atoms' potentials in each slab's middle, and followed to the interface along any field there. The spin–orbit shifts of SnS and Cu₃PSe₄ are from r²SCAN in VASP.", "check_against_measurements": {"summary": "The valence offsets were compared with published measurements on 103 pairs, whatever face was measured, and the conduction offsets on 40, many of them derived from measured gaps. They were 0.91 and 0.93 eV off (root mean square). Half of the valence offsets were within 0.38 eV, but 19 missed by over 1 eV, and the worst by 3.9 eV. Sorted afterwards, those with a face that is said to be made neutral by a partly filled plane, or with a warning of a field, did no better than predicting no change, and those with a gap of over 6 eV were about 1.2 eV off. The work and the dipole are unchecked. About a fifth of the library was added after this comparison: most of its magnets, ordered alloys and semimetals, every crystal of over 24 atoms, and those with Pr, Nd or a noble gas.", "properties": {"valence offset": {"bar": "missed, with a mean error in a change of 0.92 eV, against a bar of 0.35 and 1.76 for predicting no change", "least_change_taken_as_resolved": "0.95 eV"}, "conduction offset": {"bar": "missed, with a mean error in a change of 0.70 eV, against a bar of 0.35 and 1.42 for predicting no change", "least_change_taken_as_resolved": "0.95 eV"}}}, "warnings": ["Nothing tests how far the two crystals would react in time, or whether this interface could be grown. Other faces, endings or oxygen contents can give very different values."], "caution": "Some of these results are doubtful; see the notes after them.", "substrate": {"formula": "SnS", "space_group": "Pnma", "lattice_lengths_A": [11.164, 3.962, 4.426], "face": "(100)", "cells_in_the_ending": 1, "outer_planes_before_relaxing": "Sn, S at 0.3 Å, S at 2.6 Å, Sn at 2.9 Å", "on_the_relaxed_bare_face": "each element's outermost atom lies at a depth of 0.0 Å for Sn and 0.4 Å for S", "hse06_gap_eV": 1.13, "r2scan_rvv10_gap_without_spin_orbit_coupling_eV": 1.05, "spin_orbit_coupling_included": true, "bare_ionisation_energy_eV": 4.7, "bare_electron_affinity_eV": 3.57}, "film": {"formula": "Cu3PSe4", "space_group": "Pmn2_1", "lattice_lengths_A": [7.638, 6.639, 6.357], "face": "(010)", "cells_in_the_ending": 1, "outer_planes_before_relaxing": "Cu₂Se₂, CuPSe₂ at 1.2 Å", "on_the_relaxed_bare_face": "each element's outermost atom lies at a depth of 0.0 Å for Se, 0.8 Å for Cu and 1.0 Å for P", "note": "The lattice lengths are the unstrained crystal's, and the bare levels the strained film's.", "hse06_gap_eV": 1.07, "r2scan_rvv10_gap_without_spin_orbit_coupling_eV": 0.37, "spin_orbit_coupling_included": true, "bare_ionisation_energy_eV": 5.32, "bare_electron_affinity_eV": 4.24}, "fit": "2 cells of Cu₃PSe₄(010) on 6 of SnS(100), with [100] along [010], in 105.2 Å² and 224 atoms; the film is strained by +4.4% and +3.8% in the plane and −3.1% along its normal", "values": {"valence_offset_eV": -0.36, "conduction_offset_eV": -0.42, "work_of_separation_J_per_m2": 0.32, "shortest_distance_across_A": 2.74, "interface_dipole_eV": 0.23, "alignment": "staggered (type II), with the lower conduction edge in Cu₃PSe₄ and the higher valence edge in SnS"}, "standard_errors": {}, "definitions": {"valence_offset_eV": "The film's valence edge less the substrate's.", "conduction_offset_eV": "The film's conduction edge less the substrate's.", "work_of_separation_J_per_m2": "The energy to part the interface into two relaxed slabs, with the film still strained.", "shortest_distance_across_A": "The shortest distance between an atom of the substrate and one of the film.", "interface_dipole_eV": "How far joining raises the film's levels against the substrate's, from where a common vacuum level puts them."}, "search": ["the learned potential PET-MAD, with D3's dispersion, relaxed 32 placings, and has a work of separation of 0.34 J/m² for this one", "SnS ends, before relaxing and in one cell of its face, in Sn, S at 0.3 Å, S at 2.6 Å, Sn at 2.9 Å", "Cu₃PSe₄ ends, before relaxing and in one cell of its face, in Cu₂Se₂, CuPSe₂ at 1.2 Å"], "other_endings": [], "bonding": "shortest distance across 2.74 Å (Cu–Sn, the film's atom first); contacts within 1.17 times their covalent radii and 0.7 Å of both atoms' shortest: Cu–Sn 1.9 per nm² at 2.74 Å", "structure": {"cell_A": [[7.924, 0.0, 0.0], [0.0, 13.278, 0.0], [0.0, 0.0, 60.48]], "symbols": "Sn S S Sn Sn S S Sn Sn S S Sn Sn S S Sn Sn S S Sn Sn S S Sn Sn S S Sn Sn S S Sn Sn S S Sn Sn S S Sn Sn S S Sn Sn S S Sn Sn S S Sn Sn S S Sn Sn S S Sn Sn S S Sn Sn S S Sn Sn S S Sn Sn S S Sn Sn S S Sn Sn S S Sn Sn S S Sn Sn S S Sn Sn S S Sn Se Se Cu Cu Se P Cu Se Se Cu P Se Cu Cu Se Se Se Se Cu Cu Se P Cu Se Se Cu P Se Cu Cu Se Se Se Se Cu Cu Se P Cu Se Se Cu P Se Cu Cu Se Se Se Se Cu Cu Se P Cu Se Se Cu P Se Cu Cu Se Se Se Se Cu Cu Se P Cu Se Se Cu P Se Cu Cu Se Se Se Se Cu Cu Se P Cu Se Se Cu P Se Cu Cu Se Se Se Se Cu Cu Se P Cu Se Se Cu P Se Cu Cu Se Se Se Se Cu Cu Se P Cu Se Se Cu P Se Cu Cu Se Se", "substrate_atoms": 96, "positions_from_the_learned_potential_A": [[2.97, 3.97, 7.25], [0.99, 2.23, 7.62], [2.96, 4.43, 9.82], [0.98, 1.74, 10.17], [2.97, 2.77, 12.86], [0.99, 0.07, 13.21], [2.97, 2.28, 15.45], [0.99, 0.56, 15.8], [2.97, 3.87, 18.45], [0.99, 2.14, 18.79], [2.97, 4.36, 21.04], [0.99, 1.66, 21.38], [2.97, 2.78, 23.98], [0.99, 0.01, 24.44], [2.97, 2.4, 26.57], [1.01, 0.63, 26.98], [2.97, 8.39, 7.25], [0.99, 6.66, 7.62], [2.96, 8.86, 9.82], [0.98, 6.16, 10.17], [2.97, 7.2, 12.86], [0.99, 4.5, 13.21], [2.97, 6.71, 15.45], [0.99, 4.98, 15.8], [2.97, 8.3, 18.45], [0.99, 6.57, 18.79], [2.97, 8.78, 21.04], [0.99, 6.08, 21.38], [2.98, 7.18, 24.16], [0.99, 4.51, 24.18], [2.98, 6.67, 26.7], [0.99, 4.88, 26.84], [2.97, 12.82, 7.25], [0.99, 11.09, 7.62], [2.96, 0.01, 9.82], [0.98, 10.59, 10.17], [2.97, 11.62, 12.86], [0.99, 8.92, 13.21], [2.97, 11.13, 15.45], [0.99, 9.41, 15.8], [2.97, 12.72, 18.45], [0.99, 11.0, 18.79], [2.97, 13.21, 21.04], [0.99, 10.51, 21.38], [2.97, 11.54, 24.13], [0.99, 8.9, 24.54], [2.97, 11.07, 26.68], [1.0, 9.37, 27.13], [6.93, 3.97, 7.25], [4.95, 2.23, 7.62], [6.93, 4.43, 9.82], [4.94, 1.74, 10.17], [6.93, 2.77, 12.86], [4.95, 0.07, 13.21], [6.93, 2.28, 15.45], [4.95, 0.56, 15.8], [6.93, 3.87, 18.45], [4.95, 2.14, 18.79], [6.93, 4.36, 21.04], [4.95, 1.66, 21.38], [6.94, 2.77, 23.98], [4.94, 0.01, 24.44], [6.94, 2.37, 26.59], [4.94, 0.63, 26.99], [6.93, 8.39, 7.25], [4.95, 6.66, 7.62], [6.93, 8.86, 9.82], [4.94, 6.16, 10.17], [6.93, 7.2, 12.86], [4.95, 4.5, 13.21], [6.93, 6.71, 15.45], [4.95, 4.98, 15.8], [6.93, 8.3, 18.45], [4.95, 6.57, 18.79], [6.93, 8.78, 21.04], [4.95, 6.08, 21.38], [6.94, 7.18, 24.18], [4.96, 4.51, 24.18], [6.94, 6.71, 26.73], [4.96, 4.88, 26.84], [6.93, 12.82, 7.25], [4.95, 11.09, 7.62], [6.93, 0.01, 9.82], [4.94, 10.59, 10.17], [6.93, 11.62, 12.86], [4.95, 8.92, 13.21], [6.93, 11.13, 15.45], [4.95, 9.41, 15.8], [6.93, 12.72, 18.45], [4.95, 11.0, 18.79], [6.93, 13.21, 21.04], [4.95, 10.51, 21.38], [6.93, 11.54, 24.17], [4.96, 8.9, 24.55], [6.93, 11.08, 26.77], [4.94, 9.37, 27.14], [5.01, 1.62, 53.23], [0.85, 1.61, 53.22], [4.98, 12.7, 52.43], [0.88, 12.69, 52.42], [6.89, 11.33, 52.55], [6.89, 9.02, 52.22], [2.94, 9.02, 52.04], [2.93, 11.53, 52.08], [6.89, 1.61, 50.08], [6.88, 12.44, 50.37], [2.93, 12.35, 49.97], [2.92, 1.39, 49.84], [4.91, 9.14, 49.06], [0.94, 9.14, 49.06], [4.83, 11.56, 49.0], [1.02, 11.55, 49.0], [4.99, 1.59, 46.83], [0.87, 1.6, 46.83], [4.91, 12.44, 46.76], [0.97, 12.43, 46.75], [6.89, 11.36, 45.9], [6.9, 9.04, 45.81], [2.93, 9.07, 45.68], [2.94, 11.54, 45.7], [6.9, 1.59, 43.7], [6.89, 12.39, 43.72], [2.93, 12.36, 43.59], [2.93, 1.41, 43.5], [4.93, 9.12, 42.64], [0.95, 9.13, 42.64], [4.83, 11.56, 42.57], [1.02, 11.55, 42.57], [4.99, 1.59, 40.4], [0.87, 1.6, 40.4], [4.91, 12.44, 40.33], [0.97, 12.43, 40.32], [6.89, 11.36, 39.47], [6.9, 9.04, 39.38], [2.93, 9.07, 39.25], [2.94, 11.54, 39.27], [6.9, 1.59, 37.27], [6.89, 12.39, 37.29], [2.93, 12.36, 37.16], [2.93, 1.41, 37.07], [4.93, 9.12, 36.21], [0.95, 9.13, 36.21], [4.83, 11.56, 36.14], [1.02, 11.55, 36.14], [4.96, 1.64, 33.93], [0.91, 1.63, 33.93], [4.91, 12.5, 33.92], [0.95, 12.49, 33.92], [6.89, 11.38, 33.11], [6.9, 9.08, 32.93], [2.93, 9.14, 32.77], [2.93, 11.59, 32.92], [6.9, 1.61, 30.85], [6.91, 12.42, 30.95], [2.94, 12.3, 30.79], [2.94, 1.34, 30.37], [4.9, 9.24, 29.96], [0.97, 9.25, 29.95], [4.85, 11.6, 29.8], [1.03, 11.61, 29.79], [5.01, 8.26, 53.23], [0.85, 8.25, 53.22], [4.98, 6.06, 52.43], [0.88, 6.06, 52.42], [6.89, 4.7, 52.55], [6.89, 2.38, 52.22], [2.94, 2.38, 52.04], [2.93, 4.89, 52.08], [6.89, 8.25, 50.08], [6.88, 5.8, 50.37], [2.93, 5.71, 49.97], [2.92, 8.02, 49.84], [4.91, 2.5, 49.06], [0.94, 2.5, 49.06], [4.83, 4.92, 49.0], [1.02, 4.91, 49.0], [4.99, 8.23, 46.83], [0.87, 8.24, 46.83], [4.91, 5.8, 46.76], [0.97, 5.79, 46.75], [6.89, 4.72, 45.9], [6.9, 2.4, 45.81], [2.93, 2.43, 45.68], [2.94, 4.91, 45.7], [6.9, 8.23, 43.7], [6.89, 5.75, 43.72], [2.93, 5.72, 43.59], [2.93, 8.05, 43.5], [4.93, 2.48, 42.64], [0.95, 2.49, 42.64], [4.83, 4.92, 42.57], [1.02, 4.91, 42.57], [4.99, 8.23, 40.4], [0.87, 8.24, 40.4], [4.91, 5.8, 40.33], [0.97, 5.79, 40.32], [6.89, 4.72, 39.47], [6.9, 2.4, 39.38], [2.93, 2.43, 39.25], [2.94, 4.91, 39.27], [6.9, 8.23, 37.27], [6.89, 5.75, 37.29], [2.93, 5.72, 37.16], [2.93, 8.05, 37.07], [4.93, 2.48, 36.21], [0.95, 2.49, 36.21], [4.83, 4.92, 36.14], [1.02, 4.91, 36.14], [4.99, 8.28, 33.93], [0.88, 8.27, 33.93], [4.92, 5.88, 33.94], [0.94, 5.86, 33.93], [6.89, 4.73, 33.15], [6.9, 2.41, 32.98], [2.94, 2.5, 32.56], [2.93, 4.97, 32.96], [6.9, 8.24, 30.78], [6.91, 5.83, 31.02], [2.94, 5.78, 30.86], [2.93, 8.09, 30.59], [4.81, 2.72, 30.56], [1.06, 2.72, 30.56], [4.83, 4.97, 29.92], [1.05, 4.97, 29.92]], "relaxed_positions_A": [[2.97, 3.97, 7.25], [0.99, 2.23, 7.62], [2.96, 4.43, 9.82], [0.98, 1.74, 10.17], [2.97, 2.77, 12.86], [0.99, 0.07, 13.21], [2.97, 2.28, 15.45], [0.99, 0.56, 15.8], [2.97, 3.87, 18.45], [0.99, 2.14, 18.79], [2.97, 4.36, 21.04], [0.99, 1.66, 21.38], [2.97, 2.76, 23.96], [1.0, -0.01, 24.43], [2.97, 2.37, 26.57], [1.0, 0.61, 26.96], [2.97, 8.39, 7.25], [0.99, 6.66, 7.62], [2.96, 8.86, 9.82], [0.98, 6.16, 10.17], [2.97, 7.2, 12.86], [0.99, 4.5, 13.21], [2.97, 6.71, 15.45], [0.99, 4.98, 15.8], [2.97, 8.3, 18.45], [0.99, 6.57, 18.79], [2.97, 8.78, 21.04], [0.99, 6.08, 21.38], [2.97, 7.16, 24.16], [0.99, 4.51, 24.19], [2.97, 6.61, 26.7], [0.97, 4.85, 26.81], [2.97, 12.82, 7.25], [0.99, 11.09, 7.62], [2.96, 0.01, 9.82], [0.98, 10.59, 10.17], [2.97, 11.62, 12.86], [0.99, 8.92, 13.21], [2.97, 11.13, 15.45], [0.99, 9.41, 15.8], [2.97, 12.72, 18.45], [0.99, 11.0, 18.79], [2.97, 13.21, 21.04], [0.99, 10.51, 21.38], [2.97, 11.52, 24.1], [1.0, 8.89, 24.59], [2.96, 11.06, 26.69], [0.98, 9.37, 27.14], [6.93, 3.97, 7.25], [4.95, 2.23, 7.62], [6.93, 4.43, 9.82], [4.94, 1.74, 10.17], [6.93, 2.77, 12.86], [4.95, 0.07, 13.21], [6.93, 2.28, 15.45], [4.95, 0.56, 15.8], [6.93, 3.87, 18.45], [4.95, 2.14, 18.79], [6.93, 4.36, 21.04], [4.95, 1.66, 21.38], [6.93, 2.76, 23.95], [4.94, -0.01, 24.44], [6.93, 2.31, 26.56], [4.94, 0.61, 26.96], [6.93, 8.39, 7.25], [4.95, 6.66, 7.62], [6.93, 8.86, 9.82], [4.94, 6.16, 10.17], [6.93, 7.2, 12.86], [4.95, 4.5, 13.21], [6.93, 6.71, 15.45], [4.95, 4.98, 15.8], [6.93, 8.3, 18.45], [4.95, 6.57, 18.79], [6.93, 8.78, 21.04], [4.95, 6.08, 21.38], [6.93, 7.19, 24.14], [4.95, 4.51, 24.19], [6.94, 6.68, 26.68], [4.98, 4.85, 26.82], [6.93, 12.82, 7.25], [4.95, 11.09, 7.62], [6.93, 0.01, 9.82], [4.94, 10.59, 10.17], [6.93, 11.62, 12.86], [4.95, 8.92, 13.21], [6.93, 11.13, 15.45], [4.95, 9.41, 15.8], [6.93, 12.72, 18.45], [4.95, 11.0, 18.79], [6.93, 13.21, 21.04], [4.95, 10.51, 21.38], [6.93, 11.55, 24.15], [4.94, 8.89, 24.59], [6.93, 11.08, 26.77], [4.94, 9.38, 27.14], [5.02, 1.66, 53.27], [0.86, 1.66, 53.26], [4.99, 12.74, 52.47], [0.89, 12.74, 52.46], [6.9, 11.38, 52.59], [6.9, 9.06, 52.26], [2.95, 9.06, 52.08], [2.94, 11.57, 52.12], [6.9, 1.66, 50.12], [6.89, 12.49, 50.41], [2.93, 12.39, 50.02], [2.93, 1.43, 49.88], [4.92, 9.18, 49.1], [0.95, 9.18, 49.1], [4.84, 11.6, 49.04], [1.03, 11.59, 49.04], [5.0, 1.64, 46.87], [0.88, 1.64, 46.87], [4.92, 12.49, 46.8], [0.97, 12.48, 46.79], [6.9, 11.41, 45.94], [6.9, 9.08, 45.85], [2.94, 9.12, 45.72], [2.95, 11.59, 45.74], [6.9, 1.63, 43.74], [6.9, 12.43, 43.76], [2.94, 12.4, 43.63], [2.94, 1.45, 43.54], [4.94, 9.16, 42.68], [0.96, 9.17, 42.68], [4.84, 11.6, 42.61], [1.03, 11.59, 42.61], [5.0, 1.64, 40.44], [0.88, 1.64, 40.44], [4.92, 12.49, 40.37], [0.97, 12.48, 40.36], [6.9, 11.41, 39.51], [6.9, 9.08, 39.42], [2.94, 9.12, 39.29], [2.95, 11.59, 39.31], [6.9, 1.63, 37.31], [6.9, 12.43, 37.33], [2.94, 12.4, 37.2], [2.94, 1.45, 37.11], [4.94, 9.16, 36.25], [0.96, 9.17, 36.25], [4.84, 11.6, 36.18], [1.03, 11.59, 36.18], [4.97, 1.67, 33.97], [0.9, 1.67, 33.97], [4.91, 12.53, 33.94], [0.96, 12.53, 33.94], [6.9, 11.41, 33.15], [6.9, 9.11, 32.92], [2.94, 9.15, 32.84], [2.94, 11.6, 32.96], [6.9, 1.61, 30.85], [6.9, 12.41, 30.96], [2.94, 12.31, 30.82], [2.94, 1.4, 30.47], [4.91, 9.24, 29.87], [0.98, 9.24, 29.88], [4.84, 11.61, 29.82], [1.04, 11.61, 29.82], [5.02, 8.3, 53.27], [0.86, 8.3, 53.26], [4.99, 6.11, 52.47], [0.89, 6.1, 52.46], [6.9, 4.74, 52.59], [6.9, 2.42, 52.26], [2.95, 2.42, 52.08], [2.94, 4.93, 52.12], [6.9, 8.3, 50.12], [6.89, 5.85, 50.41], [2.93, 5.75, 50.02], [2.93, 8.07, 49.88], [4.92, 2.54, 49.1], [0.95, 2.54, 49.1], [4.84, 4.97, 49.04], [1.03, 4.96, 49.04], [5.0, 8.27, 46.87], [0.88, 8.28, 46.87], [4.92, 5.85, 46.8], [0.97, 5.84, 46.79], [6.9, 4.77, 45.94], [6.9, 2.44, 45.85], [2.94, 2.48, 45.72], [2.95, 4.95, 45.74], [6.9, 8.27, 43.74], [6.9, 5.79, 43.76], [2.94, 5.76, 43.63], [2.94, 8.09, 43.54], [4.94, 2.52, 42.68], [0.96, 2.53, 42.68], [4.84, 4.97, 42.61], [1.03, 4.96, 42.61], [5.0, 8.27, 40.44], [0.88, 8.28, 40.44], [4.92, 5.85, 40.37], [0.97, 5.84, 40.36], [6.9, 4.77, 39.51], [6.9, 2.44, 39.42], [2.94, 2.48, 39.29], [2.95, 4.95, 39.31], [6.9, 8.27, 37.31], [6.9, 5.79, 37.33], [2.94, 5.76, 37.2], [2.94, 8.09, 37.11], [4.94, 2.52, 36.25], [0.96, 2.53, 36.25], [4.84, 4.97, 36.18], [1.03, 4.96, 36.18], [5.0, 8.31, 33.97], [0.88, 8.31, 33.97], [4.92, 5.9, 33.95], [0.95, 5.9, 33.95], [6.9, 4.78, 33.18], [6.9, 2.45, 32.98], [2.94, 2.51, 32.64], [2.94, 4.97, 33.01], [6.9, 8.26, 30.76], [6.89, 5.83, 31.0], [2.94, 5.82, 30.91], [2.94, 8.13, 30.65], [4.84, 2.76, 30.5], [1.04, 2.76, 30.51], [4.81, 5.02, 29.9], [1.05, 5.02, 29.91]], "largest_force_eV_per_A": 0.029}, "notes_on_the_results": {"warnings": ["The comparison with measurements had no search of the whole zone, and took every spin–orbit shift from r²SCAN, so it doesn't test how the edges of SnS are found here."]}, "run_times": ["structure search with the learned potential PET-MAD and D3 (224 atoms): 420 s on 16 vCPUs (AMD EPYC).", "r²SCAN+rVV10 potentials and edges of a bulk crystal in our DFT code, 2 runs (8 to 16 atoms): 8 to 9 s each on 16 vCPUs (AMD EPYC, Intel Xeon).", "HSE06 band edges of a bulk crystal in our DFT code, 2 runs (8 to 16 atoms): 11 to 20 s each on 16 vCPUs (AMD EPYC, Intel Xeon).", "r²SCAN+rVV10 relaxation of a slab in our DFT code, 3 runs (96 to 224 atoms): 80 to 993 s each on 16 vCPUs (AMD EPYC, Intel Xeon).", "r²SCAN+rVV10 single point of a slab in our DFT code (224 atoms): 663 s on 60 vCPUs (Intel Xeon).", "r²SCAN+rVV10 single point of a slab in our DFT code, 2 runs (96 to 128 atoms): 59 to 208 s each on 16 vCPUs (AMD EPYC).", "HSE06 band edges of SnS, at listed points and over the zone, in our DFT code (8 atoms): 13 s on 16 vCPUs (AMD EPYC).", "HSE06 band edges of Cu₃PSe₄, at listed points and over the zone, in our DFT code (16 atoms): 16 s on 16 vCPUs (AMD EPYC)."]}